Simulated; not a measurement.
{"title": "Electromigration barriers: the Si vacancy in ZrSi", "crystal": {"formula": "ZrSi", "structure": "CrB type", "space group": "Cmcm (63)", "r²SCAN conventional cell's edges in Å, and its angles": [3.769, 9.945, 3.76, 90.0, 90.0, 90.0]}, "method": "Plane-wave PAW DFT in our DFT code, in a periodic cell of 96 sites, at the perfect crystal's lattice at 0 K, with no spin–orbit coupling or zero-point energy. The learned potential PET-MAD proposed the starting structures, and gives none of the values. Structures and vibrations are r²SCAN's, without spin, with 0.25 eV of Gaussian smearing and k-points about 0.25 Å⁻¹ apart. Energies are single points on an interpolated mesh that is three times as fine, extrapolated from 0.15 eV of smearing to none, each with a search for lower electronic and magnetic states at 0.42 Å⁻¹. PBEsol and RPBE take those structures, scaled to their own volumes of the crystal. The smooth cutoff's middle is 360 eV in r²SCAN and 360 eV in the others. Each energy is corrected to zero pressure, by r²SCAN's stress and bulk modulus.", "lab_check": "This method missed its lab check. The main method differed from the measured values of 12 energies of vacancies' formation and migration by 12% on average; 5 elements' activation energies of self-diffusion by 3% on average; 5 elements' diffusion coefficients at high temperatures by a factor of 6.9 on average (all too low); 7 tracers' activation energies in compounds by 27% on average (5 too high); and 4 tracers' diffusion coefficients in compounds by a factor of 110 on average (all too low). Those are in Al, Co, Cu, Mo, MoSi2, Ni2Si, Ni3Al, NiAl, TiAl and W, and we found no firm value for Ru, Rh or Ir. Only the compounds' tracers were outside our limits. Compounds were taken as exactly stoichiometric, though a slight excess of one element can move their energies by more than these misses.", "our_tests": "In r²SCAN, in five or six crystals of high symmetry, cells of over twice the size moved 24 single defects' formation energies by 2% on average (0.13 eV at most), and 10 vacancies' barriers by 2% (0.08 eV). One of those cells' 9 searches for an interstitial missed its lowest form, by 0.2 eV. Denser k-points moved such energies by under 1% on average, and prefactors by up to threefold. A second search, on another potential, repeated 20 of 20 defects' barriers, and VASP's single points differed on 13 by under 1% on average (0.04 eV at most). A search can still miss a lower form or route. ", "about": "As this defect travels it carries 1 Si atom the other way. A migration barrier is the highest saddle of the lowest route found on which the defect advances without end, over the lowest form that has the same atoms, which needn't lie on that route. How much it carries depends on its number too, so the activation energy adds its formation energy, with atoms taken from or given to the bulk. That is an effective energy at 300 °C, with the chemical potentials that the bulk's single defects set at the exact composition. Rates are from classical harmonic transition-state theory, with the forms in equilibrium with each other, and are poor for barriers under about 0.15 eV. All methods use r²SCAN's vibrations of all the free atoms, in which any mode under 1.0 THz counts as that, but for a saddle's unstable one. Diffusion is that of a walk on the listed hops. A hop with no prefactor of its own takes that of r²SCAN's limiting one, and a form with no vibrations of its own takes the entropy of r²SCAN's lowest. The walk's count of parallel paths can be threefold off. The temperatures stand for a working chip, an accelerated test and the hottest step in making its wiring, at zero pressure. The current's force isn't calculated here. Lengths are in Å, volumes in Å³, charges in e and moments in μB. Bader charges are rough, and are left out where the program found their basins unstable.", "search": {"about": "The potential tried hops of near atoms of either element into an empty site, and of two in a chain where one alone fell back. The defect had to stay within about 5 Å across, with at most three further misplaced atoms or empty sites. It sought no saddle over 7 eV. r²SCAN screened the likely hops by single points, and refined the lowest routes by climbing-image elastic bands.", "on the potential": {"forms": 9, "elastic bands": 17}, "in r²SCAN": {"single points": 6, "relaxations": 1, "elastic bands": 3}}, "effective formation energy of its lowest form, eV": {"r²SCAN": 2.27, "PBEsol": 2.44, "RPBE": 2.1, "spread": "0.34 eV, or 15% of their mean size"}, "supercell": [[-7.5379, 9.9448, 0.0], [7.5379, 9.9448, 0.0], [7.5379, 0.0, -11.2805]], "perfect crystal, in r²SCAN": {"Si": {"mean Bader charge": -1.33, "mean Bader volume": 20.18}, "Zr": {"mean Bader charge": 1.33, "mean Bader volume": 15.1}}, "forms, with energies over each method's lowest": [{"form": 1, "energy, eV": {"r²SCAN": 0.0, "PBEsol": 0.0, "RPBE": 0.0}, "in r²SCAN": {"parts": [{"part": "Si vacancy", "neighbours": {"Si": "2 at 2.30", "Zr": "4 at 2.76, 1 at 2.77, 2 at 2.93"}, "neighbours in the perfect cell": {"Si": "2 at 2.44", "Zr": "5 at 2.75, 2 at 2.91"}, "neighbours' mean Bader charges": {"Si": -1.5, "Zr": 1.25}}], "structure": {"elements, in order": "Si47Zr48", "positions": [[-1.8845, 9.2747, -1.0277], [5.6534, 10.71, -10.3579], [5.6534, 9.1748, -8.4596], [7.5393, 15.6843, -10.3441], [7.5372, 14.1416, -8.4591], [7.5356, 5.7412, -10.3414], [7.5372, 4.1968, -8.4616], [1.8731, 10.7237, -6.575], [1.8846, 9.1755, -4.7045], [1.8341, 10.7148, -2.8201], [1.8847, 9.1755, -0.9357], [9.4111, 10.7237, -10.3457], [9.4224, 9.1751, -8.4604], [3.7712, 15.6859, -6.5794], [3.7702, 14.1459, -4.6976], [3.7783, 15.69, -2.8202], [3.7702, 14.1459, -0.9427], [3.7712, 5.7412, -10.3414], [3.7696, 4.1969, -8.4617], [1.8958, 10.7237, -10.3457], [1.8844, 9.1751, -8.4604], [3.7675, 5.7395, -6.5767], [3.7735, 4.1991, -4.7004], [3.7669, 5.7378, -2.8201], [3.7735, 4.1991, -0.9398], [3.7675, 15.6843, -10.344], [3.7695, 14.1416, -8.4591], [5.6534, 10.7166, -6.5724], [5.6534, 9.1685, -4.6982], [5.6535, 10.7116, -2.8201], [5.6534, 9.1685, -0.9421], [13.1913, 10.7166, -10.3483], [5.6534, 19.1196, -8.4611], [7.5356, 15.6859, -6.5794], [-0.0012, 4.2011, -4.6977], [-0.0095, 5.7453, -2.8202], [-0.0013, 4.2011, -0.9427], [7.5393, 5.7395, -6.5767], [-0.0047, 14.1439, -4.7004], [0.0019, 15.6826, -2.8201], [-0.0047, 14.1439, -0.9398], [9.4337, 10.7237, -6.5751], [9.4222, 9.1755, -4.7046], [1.9349, 0.77, -2.8201], [-5.6536, 9.1755, -0.9357], [-1.8845, 10.71, -6.5628], [-1.8845, 9.2747, -4.6125], [-1.8846, 13.4926, -2.82], [-1.8846, 6.4331, -0.9364], [5.6534, 13.4621, -10.3406], [5.6534, 6.4201, -8.4588], [7.5388, 18.444, -10.3393], [7.5362, 11.3823, -8.4539], [7.5264, 8.4995, -10.3479], [-0.0018, 11.3823, -8.4668], [1.8823, 13.4662, -6.5789], [1.8802, 6.4211, -4.6971], [1.8754, 13.4703, -2.8201], [1.8802, 6.4211, -0.9432], [9.4203, 13.4662, -10.3419], [9.4223, 6.4147, -8.4604], [3.7804, 18.4442, -6.5729], [3.7615, 11.3839, -4.6932], [-3.7818, 8.4866, -2.8202], [3.7615, 11.384, -0.9471], [3.7804, 8.4994, -10.3479], [11.3086, 11.3823, -8.4669], [9.4243, 3.5214, -10.3418], [1.8844, 6.4147, -8.4604], [3.768, 8.4992, -6.5815], [3.7663, 1.4421, -4.7151], [3.7615, 8.4976, -2.8201], [-3.7717, 11.3869, -0.9252], [11.306, 8.4992, -10.3393], [3.7706, 11.3823, -8.4539], [5.6534, 13.4642, -6.5784], [5.6534, 6.4155, -4.6955], [5.6534, 13.4615, -2.8202], [-1.8845, 16.3602, -0.9448], [5.6534, 3.5194, -10.3424], [5.6534, 16.3649, -8.462], [-0.0114, 8.4994, -6.5729], [7.5454, 11.384, -4.6932], [0.0129, 8.4866, -2.8201], [0.0075, 1.4391, -0.9471], [7.5388, 8.4992, -6.5815], [0.0026, 11.3869, -4.7148], [7.5455, 8.4976, -2.8201], [0.0026, 11.387, -0.9253], [1.8865, 3.5214, -6.579], [1.8887, 16.3659, -4.6971], [1.8934, 3.5255, -2.8201], [1.8887, 16.3659, -0.9432], [5.6533, 3.5173, -6.58], [5.6534, 16.3778, -4.7039]]}}}], "hops, with energies likewise": [{"hop": 1, "from form": 1, "to form": 1, "moves": ["Si goes 2.17 Å, from Si's site to Si's site"], "saddle, eV": {"r²SCAN": 0.8, "PBEsol": 0.72, "RPBE": 0.71}, "r²SCAN Vineyard prefactor from form 1, THz": 5.4}, {"hop": 2, "from form": 1, "to form": 1, "moves": ["Si goes 3.67 Å along about ⟨100⟩, from Si's site to Si's site"], "saddle, eV": {"r²SCAN": 3.9, "PBEsol": 3.9, "RPBE": 3.62}, "r²SCAN Vineyard prefactor from form 1, THz": 11.0}, {"hop": 3, "from form": 1, "to form": 1, "moves": ["Si goes 4.33 Å, from Si's site to Si's site"], "saddle, eV": {"r²SCAN": 5.08, "PBEsol": 5.14, "RPBE": 4.76}, "r²SCAN Vineyard prefactor from form 1, THz": 11.0}], "directions": {"along a": {"the hops in one period of r²SCAN's route, each in some orientation and sense": [2], "limiting hop": {"r²SCAN": 2, "PBEsol": 2, "RPBE": 2}, "migration barrier, eV": {"r²SCAN": 3.9, "PBEsol": 3.9, "RPBE": 3.62, "spread": "0.28 eV, or 7% of their mean size"}, "activation energy, with its formation, eV": {"r²SCAN": 6.18, "PBEsol": 6.34, "RPBE": 5.72, "spread": "0.62 eV, or 10% of their mean size"}, "r²SCAN migration volume": 12.1, "rates": {"r²SCAN unstable mode, i THz": 4.5, "r²SCAN Vineyard prefactor from form 1, in the fixed cell, THz": 11.0, "prefactor with thermal expansion, as used, THz": 300.0, "log10 of the passages over one such saddle each way, per second, over the number of defects in the lowest form": {"100 °C": {"r²SCAN": -38.2, "PBEsol": -38.2, "RPBE": -34.4, "spread": 3.8}, "300 °C": {"r²SCAN": -19.8, "PBEsol": -19.8, "RPBE": -17.3, "spread": 2.5}, "400 °C": {"r²SCAN": -14.7, "PBEsol": -14.7, "RPBE": -12.6, "spread": 2.1}}}, "log10 of the defect's own diffusion coefficient at 300 °C, in cm²/s": {"r²SCAN": -34.7, "PBEsol": -34.7, "RPBE": -32.2}, "limiting saddle, in r²SCAN": {"moving atoms": [{"element": "Si", "off the straight line": 0.54, "neighbours": {"Zr": "2 at 2.37, 1 at 2.76, 2 at 2.87"}, "Bader charge": -1.13, "Bader volume": 22.4}], "structure": {"elements, in order": "Si47Zr48", "positions": [[-1.8665, 9.2895, -0.9855], [5.5754, 10.661, -10.2691], [5.639, 9.1432, -8.4213], [7.5379, 15.6908, -10.327], [7.5379, 14.1278, -8.4386], [7.5379, 5.7361, -10.3461], [7.5379, 4.183, -8.4822], [1.9624, 10.661, -6.6516], [1.8664, 9.2895, -4.6548], [0.0001, 11.2519, -2.8201], [1.8664, 9.2895, -0.9855], [9.5003, 10.6611, -10.2691], [9.4367, 9.1433, -8.4213], [3.7742, 15.6746, -6.5706], [3.7496, 14.1375, -4.6896], [3.7784, 15.6861, -2.8201], [3.7496, 14.1375, -0.9507], [3.7742, 5.7298, -10.3501], [3.769, 4.197, -8.4604], [1.9017, 10.7127, -10.3692], [1.8988, 9.1432, -8.4994], [3.7637, 5.7298, -6.5706], [3.7882, 4.1927, -4.6895], [3.7595, 5.7413, -2.8201], [3.7882, 4.1927, -0.9507], [3.7637, 15.6746, -10.3501], [3.7689, 14.1418, -8.4604], [5.6361, 10.7127, -6.5516], [5.6412, 9.1603, -4.6906], [5.59, 10.7115, -2.8201], [5.6412, 9.1603, -0.9496], [13.174, 10.7127, -10.3692], [5.639, 19.088, -8.4994], [7.5379, 15.6809, -6.5746], [0.0, 4.193, -4.6904], [0.0, 5.7441, -2.8202], [0.0, 4.193, -0.9499], [7.5379, 5.746, -6.5937], [0.0, 14.1573, -4.7425], [0.0, 15.6571, -2.8201], [0.0, 14.1573, -0.8977], [9.4397, 10.7128, -6.5516], [9.4346, 9.1603, -4.6906], [1.9479, 0.7667, -2.8201], [-5.6412, 9.1603, -0.9496], [-1.9625, 10.661, -6.6516], [-1.8665, 9.2895, -4.6548], [-1.8326, 13.4562, -2.8201], [-1.8751, 6.4369, -0.9392], [5.6321, 13.4686, -10.3009], [5.6474, 6.4015, -8.463], [7.5379, 18.4399, -10.3573], [7.5379, 11.3575, -8.4115], [7.5379, 8.4866, -10.3116], [0.0, 11.3575, -8.5092], [1.9057, 13.4686, -6.6198], [1.8751, 6.4369, -4.7011], [1.8325, 13.4562, -2.8201], [1.8751, 6.4369, -0.9392], [9.4437, 13.4687, -10.3009], [9.4284, 6.4015, -8.463], [3.7809, 18.4244, -6.5734], [3.7497, 11.3783, -4.7217], [-3.7397, 8.4972, -2.8201], [3.7498, 11.3783, -0.9186], [3.7809, 8.4796, -10.3474], [11.3069, 11.3844, -8.4604], [9.434, 3.51, -10.3566], [1.8905, 6.4015, -8.4577], [3.7569, 8.4796, -6.5733], [3.7881, 1.4335, -4.7217], [3.7396, 8.4972, -2.8201], [-3.7498, 11.3783, -0.9186], [11.2948, 8.4796, -10.3474], [3.7689, 11.3844, -8.4604], [5.6418, 13.4548, -6.5641], [5.6541, 6.4052, -4.6944], [5.6345, 13.456, -2.8202], [-1.8839, 16.35, -0.9459], [5.6418, 3.51, -10.3566], [5.6474, 16.3463, -8.4577], [0.0, 8.4865, -6.6092], [7.5379, 11.3684, -4.6773], [0.0, 8.4902, -2.8201], [0.0, 1.4235, -0.963], [7.5379, 8.4951, -6.5635], [0.0, 11.4509, -5.1772], [7.5379, 8.4924, -2.8201], [0.0, 11.4509, -0.4631], [1.8961, 3.51, -6.5641], [1.8838, 16.35, -4.6944], [1.9033, 3.5112, -2.8201], [1.8838, 16.35, -0.9459], [5.6321, 3.5238, -6.6198], [5.6628, 16.3817, -4.7011]]}}}, "along b": {"the hops in one period of r²SCAN's route, each in some orientation and sense": [3, 1], "limiting hop": {"r²SCAN": 3, "PBEsol": 3, "RPBE": 3}, "migration barrier, eV": {"r²SCAN": 5.08, "PBEsol": 5.14, "RPBE": 4.76, "spread": "0.39 eV, or 8% of their mean size"}, "activation energy, with its formation, eV": {"r²SCAN": 7.36, "PBEsol": 7.58, "RPBE": 6.86, "spread": "0.72 eV, or 10% of their mean size"}, "r²SCAN migration volume": 16.4, "rates": {"r²SCAN unstable mode, i THz": 3.9, "r²SCAN Vineyard prefactor from form 1, in the fixed cell, THz": 11.0, "prefactor with thermal expansion, as used, THz": 1000.0, "log10 of the passages over one such saddle each way, per second, over the number of defects in the lowest form": {"100 °C": {"r²SCAN": -53.6, "PBEsol": -54.4, "RPBE": -49.2, "spread": 5.2}, "300 °C": {"r²SCAN": -29.7, "PBEsol": -30.2, "RPBE": -26.8, "spread": 3.4}, "400 °C": {"r²SCAN": -23.0, "PBEsol": -23.5, "RPBE": -20.6, "spread": 2.9}}}, "log10 of the defect's own diffusion coefficient at 300 °C, in cm²/s": {"r²SCAN": -44.0, "PBEsol": -44.5, "RPBE": -41.1}, "limiting saddle, in r²SCAN": {"moving atoms": [{"element": "Si", "off the straight line": 1.15, "neighbours": {"Zr": "2 at 2.41, 1 at 2.47, 1 at 2.50", "Si": "1 at 2.51, 1 at 2.65"}, "Bader charge": -1.07, "Bader volume": 21.5}], "structure": {"elements, in order": "Si47Zr48", "positions": [[-1.897, 9.3075, -1.0659], [5.6392, 10.7264, -10.3817], [5.6376, 9.1832, -8.4787], [7.5503, 15.716, -10.2977], [7.5426, 14.1408, -8.4355], [7.5275, 5.7586, -10.3492], [7.5811, 4.2028, -8.505], [1.9468, 10.6969, -6.6142], [1.9345, 9.1321, -4.7062], [1.8857, 10.7054, -2.7879], [1.889, 9.1786, -0.9258], [9.4015, 10.733, -10.3434], [9.3868, 9.1575, -8.4754], [3.7594, 15.6925, -6.5622], [3.7638, 14.1402, -4.6908], [3.7672, 15.6969, -2.8188], [3.7723, 14.1575, -0.944], [3.7717, 5.7557, -10.3434], [3.7253, 4.2086, -8.4739], [1.8905, 10.7357, -10.3409], [1.8972, 9.1669, -8.4684], [3.7653, 5.632, -6.5108], [5.5304, 2.5437, -4.5682], [3.7537, 5.6696, -2.8386], [3.6947, 4.235, -0.8796], [3.7516, 15.7098, -10.3045], [3.7615, 14.147, -8.4331], [5.639, 10.7, -6.5784], [5.6334, 9.1493, -4.69], [5.6416, 10.7057, -2.8055], [5.6412, 9.1859, -0.9171], [13.1791, 10.7282, -10.319], [5.6451, 19.1189, -8.4415], [7.5346, 15.6873, -6.5658], [0.0436, 4.1915, -4.6897], [-0.0112, 5.7439, -2.8143], [-0.0047, 4.2019, -0.9421], [7.5292, 5.7141, -6.5744], [-0.075, 14.0913, -4.6796], [0.0157, 15.6857, -2.7799], [0.0863, 14.1764, -0.8436], [9.3138, 10.6795, -6.6385], [9.3283, 9.1153, -4.7098], [1.8434, 0.7469, -2.7758], [-5.6765, 9.1754, -0.9237], [-1.8987, 10.7295, -6.5426], [-1.8986, 9.2681, -4.607], [-1.845, 13.6606, -2.4788], [-1.8907, 6.4472, -0.9436], [5.648, 13.4909, -10.3076], [5.6428, 6.4214, -8.4662], [7.5303, 18.4623, -10.3207], [7.4988, 11.3941, -8.478], [7.5042, 8.5158, -10.3689], [0.0057, 11.381, -8.4545], [1.8726, 13.4595, -6.565], [1.8864, 6.3997, -4.6888], [1.8762, 13.4761, -2.8105], [1.8725, 6.4347, -0.9298], [9.4377, 13.4722, -10.3215], [9.4071, 6.4139, -8.4504], [3.7536, 18.4551, -6.5636], [3.7786, 11.3822, -4.6881], [-3.8218, 8.4979, -2.8345], [3.7668, 11.3999, -0.926], [3.7793, 8.5114, -10.3651], [11.2805, 11.3815, -8.4514], [9.4184, 3.5273, -10.3249], [1.8979, 6.4195, -8.4386], [3.783, 8.4641, -6.592], [3.491, 1.2711, -4.7598], [3.7693, 8.4823, -2.7951], [-3.801, 11.4151, -0.9233], [11.2967, 8.5091, -10.322], [3.781, 11.3973, -8.4686], [5.6546, 13.468, -6.5649], [5.6492, 6.3928, -4.6709], [5.654, 13.4694, -2.8191], [-1.8911, 16.3828, -0.8909], [5.6466, 3.5383, -10.3503], [5.6472, 16.3679, -8.4375], [-0.0072, 8.5098, -6.559], [7.5121, 11.3708, -4.6913], [0.0274, 8.4968, -2.8301], [-0.0192, 1.4545, -0.9206], [7.4867, 8.464, -6.5923], [0.1861, 11.312, -4.7455], [7.505, 8.4814, -2.7982], [0.0166, 11.4124, -0.9127], [1.8593, 3.5002, -6.5993], [1.8582, 16.3404, -4.6906], [1.867, 3.5193, -2.7831], [1.8982, 16.3803, -0.9196], [5.6827, 3.5699, -6.8093], [5.6537, 16.371, -4.6976]]}}}, "along c": {"the hops in one period of r²SCAN's route, each in some orientation and sense": [1, 1], "limiting hop": {"r²SCAN": 1, "PBEsol": 1, "RPBE": 1}, "migration barrier, eV": {"r²SCAN": 0.8, "PBEsol": 0.72, "RPBE": 0.71, "spread": "0.09 eV, or 12% of their mean size"}, "activation energy, with its formation, eV": {"r²SCAN": 3.07, "PBEsol": 3.16, "RPBE": 2.81, "spread": "0.35 eV, or 11% of their mean size"}, "r²SCAN migration volume": 0.1, "rates": {"r²SCAN unstable mode, i THz": 4.8, "r²SCAN Vineyard prefactor from form 1, in the fixed cell, THz": 5.4, "prefactor with thermal expansion, as used, THz": 5.5, "log10 of the passages over one such saddle each way, per second, over the number of defects in the lowest form": {"100 °C": {"r²SCAN": 2.0, "PBEsol": 3.0, "RPBE": 3.1, "spread": 1.1}, "300 °C": {"r²SCAN": 5.7, "PBEsol": 6.4, "RPBE": 6.5, "spread": 0.8}, "400 °C": {"r²SCAN": 6.8, "PBEsol": 7.4, "RPBE": 7.4, "spread": 0.6}}}, "log10 of the defect's own diffusion coefficient at 300 °C, in cm²/s": {"r²SCAN": -9.7, "PBEsol": -9.0, "RPBE": -9.0}, "limiting saddle, in r²SCAN": {"moving atoms": [{"element": "Si", "off the straight line": 0.0, "neighbours": {"Zr": "4 at 2.65", "Si": "2 at 2.76"}, "Bader charge": -1.13, "Bader volume": 23.1}], "structure": {"elements, in order": "Si47Zr48", "positions": [[-1.8844, 9.9448, -1.88], [5.6535, 10.6434, -10.4859], [5.6534, 9.1941, -8.5127], [7.5387, 15.6924, -10.3361], [7.54, 14.1461, -8.4601], [7.5297, 5.751, -10.3462], [7.532, 4.2058, -8.4616], [1.8757, 10.7239, -6.5762], [1.9063, 9.1709, -4.7113], [1.8843, 10.7078, -2.8243], [1.8843, 9.1819, -0.9358], [9.4442, 10.7187, -10.3293], [9.4136, 9.1657, -8.4645], [3.7669, 15.6883, -6.5806], [3.7682, 14.142, -4.7045], [3.7743, 15.672, -2.8275], [3.7745, 14.1558, -0.9399], [3.7772, 5.751, -10.3462], [3.775, 4.2058, -8.4616], [1.8627, 10.7187, -10.3293], [1.8933, 9.1657, -8.4644], [3.7749, 5.739, -6.579], [3.7772, 4.1938, -4.6944], [3.7745, 5.7339, -2.8203], [3.7743, 4.2176, -0.9327], [3.7682, 15.6924, -10.3361], [3.7669, 14.1461, -8.4601], [5.6535, 10.7109, -6.596], [5.6535, 9.1739, -4.706], [5.6535, 10.7128, -2.823], [5.6535, 9.1768, -0.9371], [13.1914, 10.7157, -10.3346], [5.6535, 19.1235, -8.4446], [7.54, 15.6883, -6.5805], [0.0008, 4.1972, -4.7045], [-0.0054, 5.7272, -2.8274], [-0.0055, 4.211, -0.9399], [7.5319, 5.739, -6.579], [-0.0082, 14.1386, -4.6945], [-0.0055, 15.6787, -2.8203], [-0.0054, 14.1624, -0.9327], [9.4312, 10.7239, -6.5762], [9.4006, 9.1709, -4.7113], [1.8847, 0.763, -2.8243], [-5.6532, 9.1818, -0.9358], [-1.8845, 10.6954, -6.5279], [-1.8845, 9.2461, -4.5547], [-1.8845, 13.4501, -2.8072], [-1.8845, 6.4396, -0.953], [5.6535, 13.4649, -10.334], [5.6534, 6.4329, -8.4671], [7.5337, 18.4477, -10.3344], [7.5285, 11.3858, -8.4787], [7.5357, 8.5111, -10.3654], [-0.0124, 11.3864, -8.4468], [1.8789, 13.4682, -6.5812], [1.8917, 6.4147, -4.7025], [1.8819, 13.4691, -2.8171], [1.8819, 6.4205, -0.9431], [9.4296, 13.4749, -10.3381], [9.4168, 6.4214, -8.4594], [3.7784, 18.4485, -6.5619], [3.7732, 11.3867, -4.7063], [-3.8432, 8.4508, -2.8451], [3.7776, 11.3925, -0.9413], [3.7712, 8.5111, -10.3654], [11.3193, 11.3864, -8.4468], [9.4152, 3.5301, -10.3381], [1.8901, 6.4214, -8.4594], [3.7814, 8.5031, -6.5937], [3.7712, 1.4337, -4.6752], [3.7776, 8.4971, -2.8189], [-3.8431, 11.4388, -0.9151], [11.3111, 8.5029, -10.3344], [3.7784, 11.3858, -8.4787], [5.6535, 13.465, -6.5855], [5.6534, 6.417, -4.6994], [5.6534, 13.4706, -2.8207], [-1.8845, 16.3638, -0.9395], [5.6534, 3.5278, -10.3413], [5.6535, 16.3694, -8.4551], [-0.0094, 8.5037, -6.5619], [7.5337, 11.3867, -4.7063], [0.0742, 8.4508, -2.845], [-0.0086, 1.4477, -0.9413], [7.5255, 8.5031, -6.5938], [-0.0022, 11.3784, -4.6752], [7.5293, 8.4971, -2.8189], [0.0742, 11.4388, -0.9151], [1.8901, 3.5234, -6.5812], [1.8772, 16.3595, -4.7025], [1.8871, 3.5243, -2.8171], [1.8871, 16.3653, -0.9431], [5.6535, 3.5118, -6.5735], [5.6534, 16.3695, -4.7066]]}}}}, "for reference, copper's vacancy, calculated alike": {"migration barrier, eV": {"r²SCAN": 0.81, "PBEsol": 0.82, "RPBE": 0.69}, "activation energy, with its formation, eV": {"r²SCAN": 1.96, "PBEsol": 2.07, "RPBE": 1.68}}, "doubts": ["Some of these results are doubtful; see the notes after them."], "notes_on_the_results": {"doubts": ["The potential's search left paths untried or unsettled that might be lower along b."]}, "run_times": ["r²SCAN relaxation of the crystal, and its stresses in each functional, in our DFT code (4 atoms): 122 s on 16 vCPUs (AMD EPYC).", "r²SCAN relaxation in our DFT code (96 atoms): 13 s on 16 vCPUs (AMD EPYC).", "r²SCAN single point, with a search for lower electronic states, in our DFT code (96 atoms): 146 s on 16 vCPUs (AMD EPYC).", "PBEsol single point, with a search for lower electronic states, in our DFT code (96 atoms): 56 s on 16 vCPUs (AMD EPYC).", "RPBE single point, with a search for lower electronic states, in our DFT code (96 atoms): 65 s on 16 vCPUs (AMD EPYC).", "r²SCAN vibrations in our DFT code, 6 runs (95 to 96 atoms): 12 to 391 s each on one H200.", "search for forms and paths on a learned potential (95 atoms): 357 s on 16 vCPUs (AMD EPYC).", "r²SCAN single points on proposed structures in our DFT code (95 atoms): 151 s on 16 vCPUs (AMD EPYC).", "r²SCAN relaxation in our DFT code (95 atoms): 14 s on one H200.", "r²SCAN climbing-image elastic band in our DFT code, 3 runs (95 atoms): 18 to 25 s each on one H200.", "r²SCAN single point, with a search for lower electronic states, in our DFT code, 4 runs (95 atoms): 22 to 30 s each on one H200.", "PBEsol single point, with a search for lower electronic states, in our DFT code, 4 runs (95 atoms): 13 to 22 s each on one H200.", "RPBE single point, with a search for lower electronic states, in our DFT code, 4 runs (95 atoms): 12 to 19 s each on one H200."]}